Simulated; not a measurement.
{"formula": "Pb2Gd2O7", "space_group": "Fd-3m", "property": "magnetic ordering temperature, exchange couplings and magnons", "method": {"name": "r²SCAN fit to collinear orders' energies, with a classical Monte Carlo", "program": "The DFT code and UppASD 6.0.2", "known_error": "Our tests had too few crystals with such spins to give its error."}, "notes": ["These values belong to the calculated collinear order, which may well not be the real one, and another order would have others.", "The couplings are from the energies of collinear orders, with the relaxed crystal held. 10 runs were made, in cells of up to 44 atoms. The k-meshes have 25 to 27 points.", "The Curie–Weiss temperature is much rougher than an ordering temperature, and can have the wrong sign where couplings compete.", "A coupling's neighbours are the number of such pairs that an atom of its first site has, on average.", "With the same couplings, quantum spins S would have mean-field and Curie–Weiss temperatures (S + 1)/S times as large as these classical ones.", "The model leaves out the spins' dipolar energy, which matters where they order at a few kelvin.", "The values leave out spin–orbit coupling.", "The remaining notes are on the crystal's structure and ground state.", "The gap in r²SCAN is typically 20 to 30% too narrow, by our tests.", "r²SCAN can choose the wrong magnetic order, or give one to a crystal that really has none."], "caution": "Some of these results are doubtful; see the notes after them.", "structure": {"origin_choice": 2, "cell": {"a": 10.748}, "sites": [["Pb", "16c", 0, 0, 0], ["Gd", "16d", 0.5, 0.5, 0.5], ["O", "8b", 0.375, 0.375, 0.375], ["O", "48f", 0.3455, 0.125, 0.125]], "relaxed_in": "r²SCAN", "starting_structure": "a guess, made by putting other elements into another crystal's structure, and relaxing or resizing it with learned potentials"}, "values": {"neel_temperature_K": 0.32, "mean_field_temperature_K": 3.9, "curie_weiss_temperature_K": -12, "model_keeps_the_order": true, "magnon_bandwidth_meV": 0.56, "mean_spins_with_what_they_induce_μB": {"Gd": 7.0}, "chief_couplings": [{"pair": "Gd–Gd", "distance_Å": 3.8, "neighbours": 6, "spins": "67% opposed", "J_meV": -0.49}, {"pair": "Gd–Gd", "distance_Å": 6.58, "neighbours": 12, "spins": "67% opposed", "J_meV": -0.01}]}, "ground_state": {"method": "r²SCAN", "program": "dft", "energy_above_hull_meV_per_atom": 0, "magnetic_order": "antiferromagnetic"}, "notes_on_the_results": {"notes": ["They are fitted to E = −Σ J e·e over pairs of unit vectors, so a positive J favours parallel spins. There are 4 couplings, out to 7.6 Å, which take in those of longer bonds. Of the couplings, 2 are too small to tell from none, and taken as none. The fit misses the energies by 0.01 meV per spin, where those energies span 2.0 meV per spin.", "All of one atom's couplings add up to: Gd +1.01 meV. In such a sum each counts as positive where it favours this order. In the model, parallel spins lie 2.0 meV per spin above this order, with the structure held.", "In the model this order is stable against every small turn, so no spiral, canting or other order lies lower.", "Couplings that oppose this order cancel 50% of those that favour it. The Monte Carlo's figure is sensitive to errors in that share.", "The magnons are from linear spin-wave theory without anisotropy, and a softer mode lies below the long waves, so no speed is given for them."]}, "run_times": {"this_property": ["r²SCAN single point, 3 runs (22 atoms, 3×3×3 k-mesh, spin-polarised): 20 to 27 s each on 4 vCPUs (Intel Xeon), summing to 68 s.", "r²SCAN single point, 7 runs (44 atoms, spin-polarised): from 16 s (3×3×3 k-mesh) to 28 s (25 k-points) on 16 vCPUs (Intel Xeon), summing to 2.5 min.", "UppASD, classical Heisenberg Monte Carlo temperature scan with the model's ground state and spin waves (4 spins and 36 couplings per cell, supercells of some thousands of spins): 19 s on 16 vCPUs (AMD EPYC).", "Together these used 50 vCPU-minutes."]}}